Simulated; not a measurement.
{"material": "P4/nmm BiOCl(001) on Cmc2₁ Ca₃Ti₂O₇(100)", "family": "junctions of semiconductors and insulators", "design": {"substrate": "Ca3Ti2O7", "film": "BiOCl", "fit": 1}, "method": "One abrupt interface between two stoichiometric slabs in vacuum, at 0 K, with the film strained to the substrate. Indices are on the axes of each space group's standard setting. Each crystal was relaxed beforehand in r²SCAN+rVV10 in VASP. The learned potential PET-MAD ranked its faces and endings, and with D3 chose the arrangement, and but for magnetic metals and some other magnets set the film's thinning and inner displacements and each slab's far face, which DFT holds as they are. r²SCAN+rVV10 in our DFT code (PAW, 480 eV, dipole correction) relaxed up to 6 Å on each side of the interface, and the same atoms of each slab alone, for up to three pairs of endings. The values are those of the pair with the highest work of separation less the cost of its two cuts, which is the potential's less what the bare slabs gain in DFT. Band edges are those of the unstrained bulk crystals in HSE06, plus any spin–orbit shift, lined up by the atoms' potentials in each slab's middle, and followed to the interface along any field there. The spin–orbit shifts of BiOCl are HSE06's own, on that build. They're how far the whole zone's edges move, against the mean potential, when the coupling is turned on.", "check_against_measurements": {"summary": "The valence offsets were compared with published measurements on 103 pairs, whatever face was measured, and the conduction offsets on 40, many of them derived from measured gaps. They were 0.91 and 0.93 eV off (root mean square). Half of the valence offsets were within 0.38 eV, but 19 missed by over 1 eV, and the worst by 3.9 eV. Sorted afterwards, those with a face that is said to be made neutral by a partly filled plane, or with a warning of a field, did no better than predicting no change, and those with a gap of over 6 eV were about 1.2 eV off. The work and the dipole are unchecked. About a fifth of the library was added after this comparison: most of its magnets, ordered alloys and semimetals, every crystal of over 24 atoms, and those with Pr, Nd or a noble gas.", "properties": {"valence offset": {"bar": "missed, with a mean error in a change of 0.92 eV, against a bar of 0.35 and 1.76 for predicting no change", "least_change_taken_as_resolved": "0.95 eV"}, "conduction offset": {"bar": "missed, with a mean error in a change of 0.70 eV, against a bar of 0.35 and 1.42 for predicting no change", "least_change_taken_as_resolved": "0.95 eV"}}}, "known_limit": "Our DFT code often warns that a k-mesh, which is shifted off Γ, lacks the crystal's symmetry. For 107 bulk crystals with that warning, the HSE06 gaps were within 0.1 eV of VASP's. Its effect on the slabs is untested.", "warnings": ["Nothing tests how far the two crystals would react in time, or whether this interface could be grown. Other faces, endings or oxygen contents can give very different values."], "caution": "Some of these results are doubtful; see the notes after them.", "substrate": {"formula": "Ca3Ti2O7", "space_group": "Cmc2_1", "lattice_lengths_A": [19.41, 5.4, 5.436], "face": "(100)", "cells_in_the_ending": 1, "outer_planes_before_relaxing": "Ca₂O₂, Ti₂O₂ at 1.8 Å, O₂ at 2.2 Å", "on_the_relaxed_bare_face": "each element's outermost atom lies at a depth of 0.0 Å for O, 0.2 Å for Ca and 1.9 Å for Ti", "hse06_gap_eV": 4.03, "r2scan_rvv10_gap_without_spin_orbit_coupling_eV": 2.87, "spin_orbit_coupling_included": false, "bare_ionisation_energy_eV": 5.39, "bare_electron_affinity_eV": 1.36}, "film": {"formula": "BiOCl", "space_group": "P4/nmm", "lattice_lengths_A": [3.893, 3.893, 7.352], "face": "(001)", "cells_in_the_ending": 1, "outer_planes_before_relaxing": "Cl, Bi at 1.3 Å, O₂ at 2.6 Å", "on_the_relaxed_bare_face": "each element's outermost atom lies at a depth of 0.0 Å for Cl, 1.4 Å for Bi and 2.7 Å for O", "note": "The lattice lengths are the unstrained crystal's, and the bare levels the strained film's.", "hse06_gap_eV": 3.24, "r2scan_rvv10_gap_without_spin_orbit_coupling_eV": 3.0, "spin_orbit_coupling_included": true, "bare_ionisation_energy_eV": 8.19, "bare_electron_affinity_eV": 4.95}, "fit": "2 cells of BiOCl(001) on 1 of Ca₃Ti₂O₇(100), with [1-10] along [010], in 29.4 Å² and 84 atoms; the film is strained by −1.3% and −1.9% in the plane and +2.5% along its normal", "values": {"valence_offset_eV": -2.66, "conduction_offset_eV": -3.45, "work_of_separation_J_per_m2": 0.51, "shortest_distance_across_A": 2.86, "interface_dipole_eV": 0.14, "alignment": "staggered (type II), with the lower conduction edge in BiOCl and the higher valence edge in Ca₃Ti₂O₇"}, "standard_errors": {}, "definitions": {"valence_offset_eV": "The film's valence edge less the substrate's.", "conduction_offset_eV": "The film's conduction edge less the substrate's.", "work_of_separation_J_per_m2": "The energy to part the interface into two relaxed slabs, with the film still strained.", "shortest_distance_across_A": "The shortest distance between an atom of the substrate and one of the film.", "interface_dipole_eV": "How far joining raises the film's levels against the substrate's, from where a common vacuum level puts them."}, "search": ["the learned potential PET-MAD, with D3's dispersion, relaxed 32 placings, and has a work of separation of 0.78 J/m² for this one", "Ca₃Ti₂O₇ ends, before relaxing and in one cell of its face, in Ca₂O₂, Ti₂O₂ at 1.8 Å, O₂ at 2.2 Å", "BiOCl ends, before relaxing and in one cell of its face, in Cl, Bi at 1.3 Å, O₂ at 2.6 Å"], "other_endings": [], "bonding": "shortest distance across 2.86 Å (Cl–Ca, the film's atom first); contacts within 1.17 times their covalent radii and 0.7 Å of both atoms' shortest: Cl–Ca 6.8 per nm² at 2.86 Å", "structure": {"cell_A": [[5.4, 0.0, 0.0], [0.0, 5.436, 0.0], [0.0, 0.0, 53.76]], "symbols": "O O Ca Ca O O Ti Ti O O Ca Ca O O O O Ti Ti O O Ca Ca O O O O Ca Ca O O Ti Ti O O Ca Ca O O O O Ti Ti O O Ca Ca O O Cl Bi O O Bi Cl Cl Bi O O Bi Cl Cl Bi O O Bi Cl Cl Bi O O Bi Cl Cl Bi O O Bi Cl Cl Bi O O Bi Cl", "substrate_atoms": 48, "positions_from_the_learned_potential_A": [[1.7, 2.78, 6.75], [3.7, 0.07, 6.75], [1.46, 0.46, 6.96], [3.95, 3.18, 6.96], [0.25, 4.52, 8.37], [5.15, 1.8, 8.37], [1.35, 2.98, 8.6], [4.05, 0.26, 8.6], [2.46, 1.29, 8.91], [2.95, 4.01, 8.91], [4.04, 2.73, 10.57], [1.36, 0.01, 10.57], [4.43, 0.29, 10.55], [0.97, 3.01, 10.55], [2.91, 4.06, 12.18], [2.49, 1.34, 12.18], [4.05, 0.23, 12.47], [1.35, 2.95, 12.47], [5.19, 1.77, 12.71], [0.21, 4.49, 12.71], [4.01, 3.12, 14.18], [1.39, 0.41, 14.18], [3.71, 0.1, 14.38], [1.69, 2.82, 14.38], [4.39, 2.82, 16.41], [1.01, 0.1, 16.41], [4.09, 0.41, 16.6], [1.31, 3.12, 16.6], [2.91, 4.49, 18.08], [2.49, 1.77, 18.08], [4.05, 2.95, 18.32], [1.35, 0.23, 18.32], [5.19, 1.34, 18.61], [0.21, 4.06, 18.61], [1.34, 2.73, 20.24], [4.06, 0.01, 20.24], [1.73, 0.29, 20.21], [3.67, 3.01, 20.21], [0.24, 4.03, 21.87], [5.15, 1.31, 21.87], [1.34, 0.27, 22.2], [4.06, 2.98, 22.2], [2.44, 1.81, 22.4], [2.95, 4.53, 22.4], [1.26, 3.18, 23.86], [4.13, 0.46, 23.86], [1.0, 0.07, 24.02], [4.39, 2.79, 24.02], [4.04, 2.69, 47.01], [1.33, 2.69, 45.61], [5.38, 4.05, 44.33], [5.38, 1.33, 44.33], [4.03, 2.7, 43.06], [1.34, 2.69, 41.69], [4.04, 2.69, 39.44], [1.34, 2.69, 38.08], [5.38, 4.05, 36.8], [5.38, 1.33, 36.8], [4.03, 2.69, 35.52], [1.34, 2.69, 34.15], [4.04, 2.69, 31.91], [1.33, 2.69, 30.61], [5.38, 4.05, 29.31], [5.38, 1.33, 29.31], [4.04, 2.69, 28.07], [1.38, 2.69, 26.66], [1.34, 5.41, 47.01], [4.03, 5.41, 45.61], [2.68, 1.33, 44.33], [2.68, 4.05, 44.33], [1.33, 5.41, 43.06], [4.04, 5.41, 41.69], [1.34, 5.41, 39.44], [4.04, 5.41, 38.08], [2.68, 1.33, 36.8], [2.68, 4.05, 36.8], [1.33, 5.41, 35.52], [4.04, 5.41, 34.15], [1.34, 5.41, 31.91], [4.03, 5.41, 30.61], [2.68, 1.33, 29.31], [2.68, 4.05, 29.31], [1.33, 5.4, 28.07], [4.0, 5.41, 26.66]], "relaxed_positions_A": [[1.7, 2.78, 6.75], [3.7, 0.07, 6.75], [1.46, 0.46, 6.96], [3.95, 3.18, 6.96], [0.25, 4.52, 8.37], [5.15, 1.8, 8.37], [1.35, 2.98, 8.6], [4.05, 0.26, 8.6], [2.46, 1.29, 8.91], [2.95, 4.01, 8.91], [4.04, 2.73, 10.57], [1.36, 0.01, 10.57], [4.43, 0.29, 10.55], [0.97, 3.01, 10.55], [2.91, 4.06, 12.18], [2.49, 1.34, 12.18], [4.05, 0.23, 12.47], [1.35, 2.95, 12.47], [5.19, 1.77, 12.71], [0.21, 4.49, 12.71], [4.01, 3.12, 14.18], [1.39, 0.41, 14.18], [3.71, 0.1, 14.38], [1.69, 2.82, 14.38], [4.39, 2.82, 16.41], [1.01, 0.1, 16.41], [4.09, 0.41, 16.6], [1.31, 3.12, 16.6], [2.91, 4.49, 18.08], [2.49, 1.77, 18.08], [4.05, 2.95, 18.32], [1.35, 0.23, 18.32], [5.19, 1.34, 18.61], [0.21, 4.06, 18.61], [1.33, 2.72, 20.23], [4.07, 0.0, 20.23], [1.73, 0.29, 20.24], [3.67, 3.01, 20.24], [0.23, 4.03, 21.89], [5.16, 1.31, 21.89], [1.35, 0.26, 22.19], [4.04, 2.97, 22.19], [2.45, 1.8, 22.41], [2.95, 4.52, 22.41], [1.25, 3.17, 23.82], [4.14, 0.45, 23.82], [1.02, 0.07, 24.06], [4.38, 2.79, 24.06], [4.03, 2.71, 46.98], [1.33, 2.71, 45.58], [5.38, 4.07, 44.3], [5.38, 1.35, 44.3], [4.03, 2.71, 43.03], [1.34, 2.71, 41.66], [4.04, 2.71, 39.41], [1.34, 2.71, 38.05], [5.38, 4.06, 36.77], [5.38, 1.35, 36.77], [4.03, 2.71, 35.49], [1.34, 2.71, 34.13], [4.04, 2.71, 31.88], [1.34, 2.7, 30.52], [5.39, 4.06, 29.24], [5.39, 1.35, 29.24], [4.04, 2.7, 27.97], [1.37, 2.7, 26.64], [1.34, 5.43, 46.98], [4.03, 5.43, 45.58], [2.68, 1.35, 44.3], [2.68, 4.07, 44.3], [1.33, 5.43, 43.03], [4.04, 5.42, 41.66], [1.34, 5.42, 39.41], [4.04, 5.42, 38.05], [2.68, 1.35, 36.77], [2.68, 4.06, 36.77], [1.33, 5.42, 35.49], [4.04, 5.42, 34.13], [1.34, 5.42, 31.88], [4.04, 5.42, 30.52], [2.69, 1.35, 29.24], [2.69, 4.06, 29.24], [1.34, 5.42, 27.97], [4.01, 5.42, 26.64]], "largest_force_eV_per_A": 0.069}, "notes_on_the_results": {"warnings": ["The comparison with measurements had no search of the whole zone, and took every spin–orbit shift from r²SCAN, so it doesn't test how the edges of BiOCl are found here."]}, "run_times": ["structure search with the learned potential PET-MAD and D3 (84 atoms): 215 s on 16 vCPUs (AMD EPYC).", "r²SCAN+rVV10 potentials and edges of a bulk crystal in our DFT code, 2 runs (6 to 24 atoms): 4 to 9 s each on 16 vCPUs (AMD EPYC).", "HSE06 band edges of a bulk crystal in our DFT code (24 atoms): 19 s on 60 vCPUs (AMD EPYC).", "HSE06 band edges of a bulk crystal in our DFT code (6 atoms): 6 s on 16 vCPUs (AMD EPYC).", "r²SCAN+rVV10 relaxation of a slab in our DFT code, 3 runs (36 to 84 atoms): 58 to 357 s each on 16 vCPUs (AMD EPYC, Intel Xeon).", "r²SCAN+rVV10 single point of a slab in our DFT code, 3 runs (36 to 84 atoms): 22 to 103 s each on 16 vCPUs (AMD EPYC, Intel Xeon).", "HSE06 band edges of Ca₃Ti₂O₇, at listed points and over the zone, in our DFT code (24 atoms): 31 s on 16 vCPUs (AMD EPYC).", "HSE06 band edges of BiOCl, at listed points and over the zone, in our DFT code (6 atoms): 12 s on 16 vCPUs (AMD EPYC).", "HSE06 band edges of BiOCl over the zone, without and with spin–orbit coupling, each started from r²SCAN, in our DFT code (6 atoms): 32 s on 16 vCPUs (Intel Xeon)."]}